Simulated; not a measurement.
{"formula": "Ba3VS5", "space_group": "Pnma", "property": "Bader charges", "method": {"name": "r²SCAN+rVV10, with Bader's analysis of the density", "program": "our DFT code", "known_error": "In our tests on over 100 crystals, our DFT code's and VASP's mean charges of an element differed by 0.01 e in the median, and by about 0.3 e at most, in perchlorates, where our DFT code's match a calculation with all the electrons."}, "notes": ["Sites are numbered by element in the order of the structure's list, and are given only where an element's atoms differ by 0.05 e or more.", "A Bader charge is not an oxidation state: in a salt it's usually smaller, and in an alloy it also counts how the atoms share the space.", "Our own script averages the atoms' charges, and gives any maximum of the density on a bond between two like atoms of a non-metal or metalloid to those atoms.", "The remaining notes are on the crystal's structure and ground state.", "Without a U, the gap in r²SCAN+rVV10 of a compound with moments on an open d shell can be several times too narrow.", "r²SCAN+rVV10 can choose the wrong magnetic order, or give one to a crystal that really has none."], "values": {"mean_charges_e": {"Ba": 1.49, "V": 1.52, "S": -1.2}, "charges_of_unlike_sites_e": {"S1": -1.18, "S2": -1.39, "S3": -1.12, "S4": -1.15}, "mean_basin_volumes_Å3": {"Ba": 26.6, "V": 9.8, "S": 31.4}}, "structure": {"cell": {"a": 11.946, "b": 9.568, "c": 8.63}, "sites": [["Ba", "4c", 0.0216, 0.25, 0.1078], ["Ba", "8d", 0.1817, 0.0205, 0.587], ["V", "4c", 0.4048, 0.25, 0.8088], ["S", "4c", 0.2247, 0.25, 0.8633], ["S", "4c", 0.2646, 0.25, 0.3215], ["S", "4c", 0.4929, 0.25, 0.0281], ["S", "8d", 0.0526, 0.559, 0.1841]], "relaxed_in": "r²SCAN+rVV10", "starting_structure": "a guess, made by putting other elements into another crystal's structure, and relaxing or resizing it with learned potentials"}, "ground_state": {"method": "r²SCAN+rVV10", "program": "our DFT code", "energy_above_hull_meV_per_atom": 0, "magnetic_order": "antiferromagnetic"}, "run_times": {"this_property": ["Our DFT code, r²SCAN+rVV10 single point with Bader charges (36 atoms, 54 k-points, spin-polarised): 2.3 min on 16 vCPUs (AMD EPYC)."]}}